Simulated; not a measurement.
{"material": "P6₃/mmc Tb(0001) on Pnma Zr₃N₄(100)", "family": "metals on semiconductors and insulators", "design": {"substrate": "Zr3N4", "film": "Tb", "fit": 1}, "method": "One abrupt interface between two stoichiometric slabs in vacuum, at 0 K, with the film strained to the substrate. Indices are on the axes of each space group's standard setting. Each crystal was relaxed beforehand in r²SCAN+rVV10 in VASP. The learned potential PET-MAD ranked its faces and endings, and with D3 chose the arrangement, and but for magnetic metals and some other magnets set the film's thinning and inner displacements and each slab's far face, which DFT holds as they are. r²SCAN+rVV10 in our DFT code (PAW, 480 eV, dipole correction) relaxed up to 6 Å on each side of the interface, and the same atoms of each slab alone, for up to three pairs of endings. The values are those of the pair with the highest work of separation less the cost of its two cuts, which is the potential's less what the bare slabs gain in DFT. Band edges are those of the unstrained bulk crystals in HSE06, plus any spin–orbit shift from r²SCAN in VASP, lined up by the atoms' potentials in each slab's middle, and followed to the interface along any field there.", "check_against_measurements": {"summary": "The barriers were compared with published measurements on 249 pairs, whatever face was measured and with a pair's two barriers related by its measured gap, and were 0.45 eV off for electrons and 0.53 for holes (root mean square), with the largest misses on wide gaps. Their differences between two substrates under one metal beat predicting none, though for electrons only narrowly without the gaps of over 5 eV, but those between two metals on one substrate didn't: they were 0.44 eV off against 0.38, though 70% of those measured at 0.2 eV or more had the right sign. The works were compared with those of 62 pairs, mostly from liquid drops on ceramics or glass and then raised by 28% (the median by which the solid metals' calculated surface energies exceed their liquids' measured surface tensions), and were 0.76 J/m² too high on average, most of all on nitrides, SiC and diamond, and their differences were worse than predicting none (1.04 against 0.54 J/m²). The dipole is unchecked. Where two metals' barriers were calculated to differ by 0.65 eV or more, the measured difference was typically a third of that, so a ranking of metals is the calculation's, and may not hold in real contacts. The 25 electron barriers that were calculated at 0.6 eV or less, with 1.5 eV or more for holes, were 0.5 eV too low on average. About a fifth of the library was added after this comparison: most of its magnets, ordered alloys and semimetals, every crystal of over 24 atoms, and those with Pr, Nd or a noble gas. Eleven electron barriers with those metals, seven of them Cr's, were then 0.77 eV off, or 0.43 without Cr on BN, which was 2.2 eV too low. Three more were stopped unfinished.", "properties": {"electron barrier": {"bar": "missed, with an error in a change of substrate of 0.63 eV, against a bar of 0.40 and 1.31 for predicting no change", "least_change_taken_as_resolved": "0.65 eV"}, "hole barrier": {"bar": "missed, with an error in a change of substrate of 0.80 eV, against a bar of 0.40 and 1.71 for predicting no change", "least_change_taken_as_resolved": "0.8 eV"}}, "failed": {"a barrier's change between two metals on one substrate": "an error of 0.44 eV, against a bar of 0.40 and 0.38 for predicting no change", "work of separation": "an error in a change of 1.04 J/m², against a bar of 0.45 and 0.54 for predicting no change"}}, "known_limit": "Against measurements of liquid metals on crystals with a gap, this method's works of separation did worse than predicting no change. They are those of ideal, clean faces, and can be many times the measured ones, above all on diamond, SiC and nitrides. Where our DFT code holds a lanthanide's 4f shell in the core, it uses pslibrary's PAW files with an added f projector. That projector was set by agreement with VASP, so a repeat in VASP isn't wholly independent.", "warnings": ["The 4f electrons of Tb are held in the core, as for a trivalent atom, by pslibrary's PAW files with an added f projector that was set by agreement with VASP.", "Only those faces of Zr₃N₄ that have small cells were tried, so it may have one of lower energy.", "Nothing tests how far the two crystals would react in time, or whether this interface could be grown. Other faces, endings or oxygen contents can give very different values."], "caution": "Some of these results are doubtful; see the notes after them.", "substrate": {"formula": "Zr3N4", "space_group": "Pnma", "lattice_lengths_A": [9.764, 3.279, 10.813], "face": "(100)", "cells_in_the_ending": 1, "outer_planes_before_relaxing": "N, Zr at 0.7 Å, ZrN at 1.1 Å, N at 1.5 Å (the cut goes through a plane of N₂, and leaves it partly filled, with N)", "on_the_relaxed_bare_face": "each element's outermost atom lies at a depth of 0.0 Å for N and 0.3 Å for Zr", "hse06_gap_eV": 1.95, "r2scan_rvv10_gap_without_spin_orbit_coupling_eV": 1.4, "spin_orbit_coupling_included": true, "bare_ionisation_energy_eV": 5.42, "bare_electron_affinity_eV": 3.47}, "film": {"formula": "Tb", "space_group": "P6_3/mmc", "lattice_lengths_A": [3.636, 3.636, 5.632], "face": "(0001)", "cells_in_the_ending": 1, "outer_planes_before_relaxing": "Tb, Tb at 2.8 Å", "note": "The lattice lengths are the unstrained crystal's, and the bare levels the strained film's.", "bare_work_function_eV": 3.31}, "fit": "6 cells of Tb(0001) on 2 of Zr₃N₄(100), with [1-100] along [010], in 70.9 Å² and 170 atoms; the film is strained by +4.1% and −0.9% in the plane and −1.1% along its normal", "values": {"electron_barrier_eV": 0.09, "hole_barrier_eV": 1.87, "work_of_separation_J_per_m2": 2.92, "shortest_distance_across_A": 2.17, "interface_dipole_eV": -0.25}, "standard_errors": {"electron_barrier_eV": 0.2, "hole_barrier_eV": 0.2, "interface_dipole_eV": 0.2}, "definitions": {"electron_barrier_eV": "The substrate's conduction edge less the Fermi level.", "hole_barrier_eV": "The Fermi level less the substrate's valence edge.", "work_of_separation_J_per_m2": "The energy to part the interface into two relaxed slabs, with the film still strained.", "shortest_distance_across_A": "The shortest distance between an atom of the substrate and one of the film.", "interface_dipole_eV": "How far joining raises the film's levels against the substrate's, from where a common vacuum level puts them.", "standard_errors": "Rough allowances for tied endings, a field in a slab, charge in r²SCAN's bands or a semimetal's gap on the k-mesh. They aren't statistical, and leave out the method's own error."}, "search": ["the learned potential PET-MAD, with D3's dispersion, relaxed 30 placings of 3 pairs of endings, and has a work of separation of 2.88 J/m² for this one", "Zr₃N₄ ends, before relaxing and in one cell of its face, in N, Zr at 0.7 Å, ZrN at 1.1 Å, N at 1.5 Å (the cut goes through a plane of N₂, and leaves it partly filled, with N)", "Tb ends, before relaxing and in one cell of its face, in Tb, Tb at 2.8 Å", "the potential has no spin, and was given Y in place of Tb"], "other_endings": ["in the same DFT with Zr₃N₄ ending in ZrN, N at 0.9 Å, ZrN at 1.3 Å, Zr at 1.6 Å (the cut goes through a plane of ZrN₂, and leaves it partly filled, with ZrN), which ranks 0.31 J/m² behind: electron barrier 0.15 eV, hole barrier 1.80 eV, dipole −0.15 eV and work of separation 2.53 J/m², with a bare ionisation energy of 5.26 eV for Zr₃N₄ and Tb–N nearest across (its joined cell's furthest atom, of Tb, moved 1.47 Å; less sure, for charge in r²SCAN's own bands and a rearranged joined cell)", "in the same DFT with Zr₃N₄ ending in ZrN, N at 1.2 Å, ZrN at 1.6 Å, Zr at 1.9 Å (the cut goes through a plane of ZrN₂, and leaves it partly filled, with ZrN), which ranks 0.59 J/m² behind: electron barrier 0.12 eV, hole barrier 1.83 eV, dipole −0.63 eV and work of separation 2.22 J/m², with a bare ionisation energy of 5.78 eV for Zr₃N₄ and Tb–N nearest across (its joined cell's furthest atom, of Tb, moved 1.91 Å; less sure, for charge in r²SCAN's own bands and a rearranged joined cell)"], "bonding": "shortest distance across 2.17 Å (Tb–N, the film's atom first); contacts within 1.17 times their covalent radii and 0.7 Å of both atoms' shortest: Tb–N 21.1 per nm² at 2.17–2.76 Å, Tb–Zr 2.8 per nm² at 2.98–3.26 Å", "structure": {"cell_A": [[6.559, 0.0, 0.0], [0.0, 10.813, 0.0], [0.0, 0.0, 50.4]], "symbols": "N Zr N Zr N Zr N N Zr N Zr N Zr N N Zr N Zr N Zr N N Zr N Zr N Zr N N Zr N Zr N Zr N N Zr N Zr N Zr N N Zr N Zr N Zr N N Zr N Zr N Zr N N Zr N Zr N Zr N N Zr N Zr N Zr N N Zr N Zr N Zr N N Zr N Zr N Zr N N Zr N Zr N Zr N N Zr N Zr N Zr N N Zr N Zr N Zr N N Zr N Zr N Zr N N Zr N Zr N Zr N N Zr N Zr N Zr N N Zr N Zr N Zr N N Zr N Zr N Zr N Tb Tb Tb Tb Tb Tb Tb Tb Tb Tb Tb Tb Tb Tb Tb Tb Tb Tb Tb Tb Tb Tb Tb Tb Tb Tb Tb Tb Tb Tb", "substrate_atoms": 140, "positions_from_the_learned_potential_A": [[2.46, 2.87, 6.97], [0.81, 4.01, 7.26], [2.46, 0.19, 7.39], [0.82, 9.99, 7.97], [2.46, 5.67, 7.9], [0.82, 6.86, 8.7], [2.46, 8.45, 8.74], [0.82, 3.2, 9.16], [2.46, 1.74, 8.81], [0.82, 0.17, 9.84], [2.46, 4.37, 10.36], [0.82, 5.77, 10.37], [2.46, 9.45, 10.73], [2.46, 2.43, 11.3], [0.82, 8.4, 11.45], [0.82, 1.35, 12.02], [2.46, 5.1, 12.36], [0.82, 6.42, 12.4], [2.46, 10.62, 12.75], [0.82, 9.22, 13.61], [2.46, 7.73, 13.66], [0.82, 2.32, 13.92], [2.46, 3.81, 13.97], [0.82, 5.21, 14.83], [2.46, 1.01, 15.19], [0.82, 10.51, 15.23], [2.46, 6.75, 15.56], [2.46, 2.96, 16.18], [0.82, 7.85, 16.28], [0.82, 4.06, 16.91], [2.46, 0.3, 17.24], [0.82, 9.8, 17.28], [2.46, 5.6, 17.63], [0.82, 7.0, 18.49], [2.46, 8.49, 18.55], [0.82, 3.09, 18.8], [2.46, 1.6, 18.85], [0.82, 0.2, 19.71], [2.46, 4.4, 20.07], [0.82, 5.71, 20.11], [2.46, 9.47, 20.44], [2.46, 2.44, 21.07], [0.82, 8.37, 21.16], [0.82, 1.35, 21.79], [2.46, 5.1, 22.12], [0.82, 6.42, 22.16], [2.46, 10.62, 22.52], [0.82, 9.22, 23.38], [2.46, 7.73, 23.43], [0.82, 2.32, 23.68], [2.46, 3.81, 23.74], [0.82, 5.21, 24.6], [2.46, 1.01, 24.95], [0.82, 10.51, 24.99], [2.47, 6.76, 25.29], [2.45, 2.9, 26.13], [0.82, 7.84, 26.08], [0.82, 4.16, 26.69], [2.45, 0.26, 26.98], [0.8, 9.83, 26.98], [2.48, 5.65, 27.48], [0.83, 7.09, 28.23], [2.47, 8.55, 28.38], [0.83, 3.26, 28.83], [2.48, 1.87, 28.29], [0.76, 0.46, 29.35], [2.5, 4.68, 29.55], [0.86, 5.96, 29.97], [2.5, 10.05, 29.77], [0.01, 8.61, 31.55], [5.73, 2.87, 6.97], [4.09, 4.01, 7.26], [5.74, 0.19, 7.39], [4.1, 9.99, 7.97], [5.74, 5.67, 7.9], [4.1, 6.86, 8.7], [5.74, 8.45, 8.74], [4.1, 3.2, 9.16], [5.74, 1.74, 8.81], [4.1, 0.17, 9.84], [5.74, 4.37, 10.36], [4.1, 5.77, 10.37], [5.74, 9.45, 10.73], [5.74, 2.43, 11.3], [4.1, 8.4, 11.45], [4.1, 1.35, 12.02], [5.74, 5.1, 12.36], [4.1, 6.42, 12.4], [5.74, 10.62, 12.75], [4.1, 9.22, 13.61], [5.74, 7.73, 13.66], [4.1, 2.32, 13.92], [5.74, 3.81, 13.97], [4.1, 5.21, 14.83], [5.74, 1.01, 15.19], [4.1, 10.51, 15.23], [5.74, 6.75, 15.56], [5.74, 2.96, 16.18], [4.1, 7.85, 16.28], [4.1, 4.06, 16.91], [5.74, 0.3, 17.24], [4.1, 9.8, 17.28], [5.74, 5.6, 17.63], [4.1, 7.0, 18.49], [5.74, 8.49, 18.55], [4.1, 3.09, 18.8], [5.74, 1.6, 18.85], [4.1, 0.2, 19.71], [5.74, 4.4, 20.07], [4.1, 5.71, 20.11], [5.74, 9.47, 20.44], [5.74, 2.44, 21.07], [4.1, 8.37, 21.16], [4.1, 1.35, 21.79], [5.74, 5.1, 22.12], [4.1, 6.42, 22.16], [5.74, 10.62, 22.52], [4.1, 9.22, 23.38], [5.74, 7.73, 23.43], [4.1, 2.32, 23.68], [5.74, 3.81, 23.74], [4.1, 5.21, 24.6], [5.74, 1.01, 24.95], [4.1, 10.51, 24.99], [5.74, 6.76, 25.29], [5.75, 2.93, 26.1], [4.11, 7.83, 26.11], [4.11, 4.16, 26.65], [5.74, 0.3, 26.93], [4.12, 9.81, 26.99], [5.74, 5.65, 27.48], [4.11, 7.06, 28.26], [5.73, 8.63, 28.4], [4.12, 3.32, 28.68], [5.72, 1.78, 28.36], [4.11, 0.5, 29.25], [5.75, 4.66, 29.53], [4.13, 6.02, 30.29], [5.76, 9.91, 30.05], [3.65, 9.79, 31.51], [0.93, 2.57, 43.43], [2.08, 0.77, 40.73], [0.94, 2.58, 37.9], [2.13, 0.93, 35.19], [0.82, 2.23, 31.3], [0.93, 6.17, 43.43], [2.08, 4.38, 40.73], [0.94, 6.18, 37.9], [1.96, 4.36, 35.01], [0.86, 6.5, 32.07], [4.21, 4.37, 43.43], [5.36, 2.57, 40.73], [4.22, 4.38, 37.9], [5.39, 2.51, 35.0], [4.2, 4.56, 32.43], [0.93, 9.78, 43.43], [2.08, 7.98, 40.73], [0.94, 9.79, 37.9], [2.19, 7.86, 35.25], [1.55, 9.76, 32.7], [4.21, 7.98, 43.43], [5.36, 6.18, 40.73], [4.22, 7.99, 37.9], [5.35, 6.2, 35.16], [4.37, 7.76, 31.92], [4.21, 0.77, 43.43], [5.36, 9.78, 40.73], [4.22, 0.78, 37.9], [5.28, 9.8, 34.98], [4.03, 1.35, 31.58]], "relaxed_positions_A": [[2.46, 2.87, 6.97], [0.81, 4.01, 7.26], [2.46, 0.19, 7.39], [0.82, 9.99, 7.97], [2.46, 5.67, 7.9], [0.82, 6.86, 8.7], [2.46, 8.45, 8.74], [0.82, 3.2, 9.16], [2.46, 1.74, 8.81], [0.82, 0.17, 9.84], [2.46, 4.37, 10.36], [0.82, 5.77, 10.37], [2.46, 9.45, 10.73], [2.46, 2.43, 11.3], [0.82, 8.4, 11.45], [0.82, 1.35, 12.02], [2.46, 5.1, 12.36], [0.82, 6.42, 12.4], [2.46, 10.62, 12.75], [0.82, 9.22, 13.61], [2.46, 7.73, 13.66], [0.82, 2.32, 13.92], [2.46, 3.81, 13.97], [0.82, 5.21, 14.83], [2.46, 1.01, 15.19], [0.82, 10.51, 15.23], [2.46, 6.75, 15.56], [2.46, 2.96, 16.18], [0.82, 7.85, 16.28], [0.82, 4.06, 16.91], [2.46, 0.3, 17.24], [0.82, 9.8, 17.28], [2.46, 5.6, 17.63], [0.82, 7.0, 18.49], [2.46, 8.49, 18.55], [0.82, 3.09, 18.8], [2.46, 1.6, 18.85], [0.82, 0.2, 19.71], [2.46, 4.4, 20.07], [0.82, 5.71, 20.11], [2.46, 9.47, 20.44], [2.46, 2.44, 21.07], [0.82, 8.37, 21.16], [0.82, 1.35, 21.79], [2.46, 5.1, 22.12], [0.82, 6.42, 22.16], [2.46, 10.62, 22.52], [0.82, 9.22, 23.38], [2.46, 7.73, 23.43], [0.82, 2.32, 23.68], [2.46, 3.81, 23.74], [0.82, 5.21, 24.6], [2.46, 1.01, 24.95], [0.82, 10.51, 24.99], [2.47, 6.77, 25.31], [2.45, 2.91, 26.11], [0.82, 7.85, 26.09], [0.81, 4.18, 26.71], [2.45, 0.26, 26.92], [0.81, 9.85, 27.02], [2.49, 5.63, 27.47], [0.85, 7.09, 28.23], [2.49, 8.59, 28.41], [0.83, 3.27, 28.82], [2.44, 1.87, 28.21], [0.76, 0.44, 29.21], [2.5, 4.69, 29.6], [0.83, 5.98, 29.98], [2.5, 10.1, 29.82], [-0.39, 8.85, 32.03], [5.73, 2.87, 6.97], [4.09, 4.01, 7.26], [5.74, 0.19, 7.39], [4.1, 9.99, 7.97], [5.74, 5.67, 7.9], [4.1, 6.86, 8.7], [5.74, 8.45, 8.74], [4.1, 3.2, 9.16], [5.74, 1.74, 8.81], [4.1, 0.17, 9.84], [5.74, 4.37, 10.36], [4.1, 5.77, 10.37], [5.74, 9.45, 10.73], [5.74, 2.43, 11.3], [4.1, 8.4, 11.45], [4.1, 1.35, 12.02], [5.74, 5.1, 12.36], [4.1, 6.42, 12.4], [5.74, 10.62, 12.75], [4.1, 9.22, 13.61], [5.74, 7.73, 13.66], [4.1, 2.32, 13.92], [5.74, 3.81, 13.97], [4.1, 5.21, 14.83], [5.74, 1.01, 15.19], [4.1, 10.51, 15.23], [5.74, 6.75, 15.56], [5.74, 2.96, 16.18], [4.1, 7.85, 16.28], [4.1, 4.06, 16.91], [5.74, 0.3, 17.24], [4.1, 9.8, 17.28], [5.74, 5.6, 17.63], [4.1, 7.0, 18.49], [5.74, 8.49, 18.55], [4.1, 3.09, 18.8], [5.74, 1.6, 18.85], [4.1, 0.2, 19.71], [5.74, 4.4, 20.07], [4.1, 5.71, 20.11], [5.74, 9.47, 20.44], [5.74, 2.44, 21.07], [4.1, 8.37, 21.16], [4.1, 1.35, 21.79], [5.74, 5.1, 22.12], [4.1, 6.42, 22.16], [5.74, 10.62, 22.52], [4.1, 9.22, 23.38], [5.74, 7.73, 23.43], [4.1, 2.32, 23.68], [5.74, 3.81, 23.74], [4.1, 5.21, 24.6], [5.74, 1.01, 24.95], [4.1, 10.51, 24.99], [5.75, 6.76, 25.32], [5.75, 2.91, 26.1], [4.11, 7.86, 26.1], [4.1, 4.17, 26.72], [5.74, 0.26, 26.89], [4.1, 9.83, 27.04], [5.74, 5.64, 27.44], [4.14, 7.04, 28.22], [5.75, 8.6, 28.56], [4.09, 3.24, 28.75], [5.75, 1.77, 28.27], [4.15, 0.44, 29.12], [5.75, 4.64, 29.49], [4.13, 6.01, 30.18], [5.75, 10.0, 30.18], [3.79, 10.14, 31.61], [1.0, 2.8, 42.96], [2.15, 1.0, 40.26], [1.01, 2.81, 37.43], [2.26, 1.33, 34.78], [0.8, 2.24, 31.23], [1.0, 6.4, 42.96], [2.15, 4.61, 40.26], [1.01, 6.42, 37.43], [1.86, 4.58, 34.45], [0.65, 6.84, 31.96], [4.28, 4.6, 42.96], [5.43, 2.81, 40.26], [4.28, 4.61, 37.43], [5.55, 2.67, 34.75], [4.44, 4.65, 32.48], [1.0, 10.01, 42.96], [2.15, 8.21, 40.26], [1.01, 10.02, 37.43], [2.41, 7.88, 34.91], [1.64, 9.96, 32.67], [4.28, 8.21, 42.96], [5.43, 6.41, 40.26], [4.28, 8.22, 37.43], [5.5, 6.52, 34.86], [3.97, 7.72, 31.69], [4.28, 1.0, 42.96], [5.43, 10.01, 40.26], [4.28, 1.01, 37.43], [5.06, 10.11, 33.59], [4.0, 1.82, 31.11]], "largest_force_eV_per_A": 0.215}, "notes_on_the_results": {"warnings": ["Alone, the slab of Zr₃N₄ has states deep in its gap, as a face that isn't fully reconstructed does. Its bare levels, the dipole and the work may therefore be far from a real surface's, and so may the line-up where the crystals hardly bond.", "The Fermi level has reached r²SCAN's own conduction band, whose carriers hold it back, so the barriers are less sure. The edges are read just behind the relaxed atoms.", "The joined cell has rearranged, moving an atom of N in Zr₃N₄ by 1.9 Å, and another search could end elsewhere.", "The crystals have begun to react or mix, and the values include that. These atoms have lost at least half of their shortest bonds to their own crystal, and are bonded to the other: 1 N of Zr₃N₄ (from Zr to Tb).", "In the joined cell, through much of the slab of Tb, some distances between neighbours have changed by about 0.5 Å beyond any strain, so it may no longer have the structure that is named."]}, "run_times": ["structure search with the learned potential PET-MAD and D3 (170 atoms): 435 s on 16 vCPUs (AMD EPYC).", "r²SCAN+rVV10 potentials and edges of a bulk crystal in our DFT code (28 atoms): 6 s on 16 vCPUs (AMD EPYC).", "HSE06 band edges of a bulk crystal in our DFT code (28 atoms): 8 s on 60 vCPUs (Intel Xeon).", "r²SCAN+rVV10 relaxation of a slab in our DFT code, 7 runs (30 to 170 atoms): 32 to 2,826 s each on 16 vCPUs (AMD EPYC, Intel Xeon).", "r²SCAN+rVV10 single point of a slab in our DFT code, 3 runs (170 atoms): 354 to 506 s each on 60 vCPUs (Intel Xeon).", "r²SCAN+rVV10 single point of a slab in our DFT code, 4 runs (30 to 140 atoms): 66 to 214 s each on 16 vCPUs (AMD EPYC)."]}